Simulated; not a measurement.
{"series": "The 180° wall on (21-30), an IDB* with a kink every 2½ cells, whose step moves those kinks, in AlN, on its own relaxed lattice, with a defect at (0.333, 0.667, 0) and (−0.333, 0.333, 0) of the non-polar parent's cell, in a supercell of 216 sites", "what_changes": "the defect", "about": "These values are gathered from the members' own records, and the series may have further members that aren't given here. A pair of members is compared in the methods that have both. The methods disagree on it if two put it in opposite orders, each by more than any stated margin, and it's otherwise too close to tell if one is within that margin. Signs are counted likewise. A percentage is null where the mean size is within the margin. Agreement between methods doesn't show that they're right.", "quantities": [{"quantity": "the defect's binding energy to the wall, in eV", "methods_and_checks": ["Plane-wave PAW DFT at 0 K in the DFT code. The structures are r²SCAN+rVV10's, and the other methods are single points on those, scaled to their own lattices. No measured binding energy was found. In cells of 1.5 to 2.25 times the area, those of 54 cases in wurtzites changed on average by 7% of their mean size (one more took another form), three in PbTiO₃ by 27% and nine in HfO₂ by 23%."], "members": [{"member": "Mg in place of Al paired with O in place of N, neutral", "r²SCAN+rVV10": 0.167, "r²SCAN": 0.162, "PBEsol": 0.167, "LDA": 0.173, "HSE06": 0.169}, {"member": "Sc in place of Al paired with O in place of N, with a charge of +1", "r²SCAN+rVV10": 0.185, "r²SCAN": 0.176, "PBEsol": 0.195, "LDA": 0.204, "HSE06": 0.187}, {"member": "Sc in place of Al paired with a vacancy of N, with a charge of +1", "r²SCAN+rVV10": 0.326, "r²SCAN": 0.312, "PBEsol": 0.318, "LDA": 0.331, "HSE06": 0.318}, {"member": "Si in place of Al paired with C in place of N, neutral", "r²SCAN+rVV10": 0.069, "r²SCAN": 0.069, "PBEsol": 0.07, "LDA": 0.07, "HSE06": 0.073}, {"member": "a vacancy of Al paired with O in place of N, with a charge of −2", "r²SCAN+rVV10": 0.573, "r²SCAN": 0.556, "PBEsol": 0.569, "LDA": 0.589, "HSE06": 0.573}], "agreement": {"margin": 0.02, "all methods": {"on_each_member's_sign": {"agree": 5, "disagree": 0}, "on_each_pair's_order": {"agree": 9, "disagree": 0, "too_close_to_tell": 1}}, "r²SCAN against r²SCAN+rVV10": {"on_each_member's_sign": {"agree": 5, "disagree": 0}, "on_each_pair's_order": {"agree": 9, "disagree": 0, "too_close_to_tell": 1}, "mean_difference": -0.009, "mean_absolute_difference_as_percent_of_the_mean_size": 3.4, "mean_absolute_difference_in_changes_between_members_as_percent_of_their_mean_size": 3.7}, "PBEsol against r²SCAN+rVV10": {"on_each_member's_sign": {"agree": 5, "disagree": 0}, "on_each_pair's_order": {"agree": 9, "disagree": 0, "too_close_to_tell": 1}, "mean_difference": -0.0002, "mean_absolute_difference_as_percent_of_the_mean_size": 1.7, "mean_absolute_difference_in_changes_between_members_as_percent_of_their_mean_size": 3.5}, "LDA against r²SCAN+rVV10": {"on_each_member's_sign": {"agree": 5, "disagree": 0}, "on_each_pair's_order": {"agree": 9, "disagree": 0, "too_close_to_tell": 1}, "mean_difference": 0.0094, "mean_absolute_difference_as_percent_of_the_mean_size": 3.6, "mean_absolute_difference_in_changes_between_members_as_percent_of_their_mean_size": 4.0}, "HSE06 against r²SCAN+rVV10": {"on_each_member's_sign": {"agree": 5, "disagree": 0}, "on_each_pair's_order": {"agree": 9, "disagree": 0, "too_close_to_tell": 1}, "mean_difference": 0.0, "mean_absolute_difference_as_percent_of_the_mean_size": 1.2, "mean_absolute_difference_in_changes_between_members_as_percent_of_their_mean_size": 2.2}}}, {"quantity": "the highest climb to pass the defect, in the harder direction, less the clean wall's barrier, in eV", "methods_and_checks": ["Plane-wave PAW DFT at 0 K in the DFT code. The structures are r²SCAN+rVV10's, and the other methods are single points on those, scaled to their own lattices. These barriers are for a periodic cell, and none has been checked against a measurement. In AlN eight defects' effects on one changed by 100% of their mean size, on average, in a cell of twice the area."], "members": [{"member": "Mg in place of Al paired with O in place of N, neutral", "r²SCAN+rVV10": 0.245, "r²SCAN": 0.247, "PBEsol": 0.242, "LDA": 0.246, "HSE06": 0.255}, {"member": "Sc in place of Al paired with O in place of N, with a charge of +1", "r²SCAN+rVV10": 0.246, "r²SCAN": 0.236, "PBEsol": 0.242, "LDA": 0.251, "HSE06": 0.241}, {"member": "Sc in place of Al paired with a vacancy of N, with a charge of +1", "r²SCAN+rVV10": 0.391, "r²SCAN": 0.377, "PBEsol": 0.364, "LDA": 0.381, "HSE06": 0.375}, {"member": "Si in place of Al paired with C in place of N, neutral", "r²SCAN+rVV10": 0.49, "r²SCAN": 0.488, "PBEsol": 0.49, "LDA": 0.497, "HSE06": 0.535}, {"member": "a vacancy of Al paired with O in place of N, with a charge of −2", "r²SCAN+rVV10": 0.746, "r²SCAN": 0.732, "PBEsol": 0.737, "LDA": 0.759, "HSE06": 0.752}], "agreement": {"margin": 0.02, "all methods": {"on_each_member's_sign": {"agree": 5, "disagree": 0}, "on_each_pair's_order": {"agree": 9, "disagree": 0, "too_close_to_tell": 1}}, "r²SCAN against r²SCAN+rVV10": {"on_each_member's_sign": {"agree": 5, "disagree": 0}, "on_each_pair's_order": {"agree": 9, "disagree": 0, "too_close_to_tell": 1}, "mean_difference": -0.0076, "mean_absolute_difference_as_percent_of_the_mean_size": 2.0, "mean_absolute_difference_in_changes_between_members_as_percent_of_their_mean_size": 3.5}, "PBEsol against r²SCAN+rVV10": {"on_each_member's_sign": {"agree": 5, "disagree": 0}, "on_each_pair's_order": {"agree": 9, "disagree": 0, "too_close_to_tell": 1}, "mean_difference": -0.0086, "mean_absolute_difference_as_percent_of_the_mean_size": 2.0, "mean_absolute_difference_in_changes_between_members_as_percent_of_their_mean_size": 4.8}, "LDA against r²SCAN+rVV10": {"on_each_member's_sign": {"agree": 5, "disagree": 0}, "on_each_pair's_order": {"agree": 9, "disagree": 0, "too_close_to_tell": 1}, "mean_difference": 0.0032, "mean_absolute_difference_as_percent_of_the_mean_size": 1.7, "mean_absolute_difference_in_changes_between_members_as_percent_of_their_mean_size": 4.2}, "HSE06 against r²SCAN+rVV10": {"on_each_member's_sign": {"agree": 5, "disagree": 0}, "on_each_pair's_order": {"agree": 9, "disagree": 0, "too_close_to_tell": 1}, "mean_difference": 0.008, "mean_absolute_difference_as_percent_of_the_mean_size": 3.9, "mean_absolute_difference_in_changes_between_members_as_percent_of_their_mean_size": 11.0}}}]}